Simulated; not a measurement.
{"formula": "TiTa3Mn8", "space_group": "P3m1", "property": "altermagnetism and spin splitting", "method": {"name": "r²SCAN", "program": "dft", "known_error": "Its classing of a given order agreed with a second analysis for all 137 antiferromagnets in our tests, so it is as sure as the calculated order and structure."}, "notes": ["The values leave out spin–orbit coupling.", "The remaining notes are on the crystal's structure and ground state.", "A non-collinear magnetic order, of which none was calculated, may be lower.", "r²SCAN can give a metal moments that are too large, or that the real one lacks, and can choose the wrong order."], "caution": "The crystal's structure or ground state is in some doubt; see the notes after the results.", "values": {"is_altermagnet": false, "largest_spin_moment_within_a_sphere_μB": 2.77}, "structure": {"cell": {"a": 4.969, "c": 7.961}, "sites": [["Ti", "1a", 0, 0, 0], ["Ta", "1a", 0, 0, 0.363], ["Ta", "1b", "1/3", "2/3", 0.5], ["Ta", "1b", "1/3", "2/3", 0.8618], ["Mn", "1c", "2/3", "1/3", 0.4313], ["Mn", "1c", "2/3", "1/3", 0.9321], ["Mn", "3d", 0.4949, 0.5051, 0.1804], ["Mn", "3d", 0.8381, 0.1619, 0.6823]], "relaxed_in": "r²SCAN", "starting_structure": "a guess, made by putting other elements into another crystal's structure, and relaxing or resizing it with learned potentials"}, "ground_state": {"method": "r²SCAN", "program": "dft", "energy_above_hull_meV_per_atom": 3, "magnetic_order": "antiferromagnetic"}, "notes_on_the_results": {"notes": ["In the calculated order, spins are opposed in 2/3 of the Mn3–Mn3 pairs at 2.41 Å and in 2/3 of the Mn4–Mn4 pairs at 2.41 Å. An element's sites are numbered as they come in the structure. The real crystal's pattern can be another.", "It isn't an altermagnet, since a translation takes one spin's atoms to the other's, which makes the two spins' bands the same at every k-point. None of the orders that were searched is one.", "The remaining notes are on the crystal's structure and ground state.", "In its magnetic order, a distortion strains the crystal by up to 1.3% and shifts atoms by up to 0.08 Å, which is averaged out in the structure that is given."]}}